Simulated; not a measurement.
{"material": "P4/nmm ZrSiSe(001) on Fd-3m ZnGa₂O₄(100)", "family": "metals on semiconductors and insulators", "design": {"substrate": "ZnGa2O4", "film": "ZrSiSe", "fit": 1}, "method": "One abrupt interface between two stoichiometric slabs in vacuum, at 0 K, with the film strained to the substrate. Indices are on the axes of each space group's standard setting. Each crystal was relaxed beforehand in r²SCAN+rVV10 in VASP. The learned potential PET-MAD ranked its faces and endings, and with D3 chose the arrangement, and but for magnetic metals and some other magnets set the film's thinning and inner displacements and each slab's far face, which DFT holds as they are. r²SCAN+rVV10 in our DFT code (PAW, 480 eV, dipole correction) relaxed up to 6 Å on each side of the interface, and the same atoms of each slab alone, for up to three pairs of endings. The values are those of the pair with the highest work of separation less the cost of its two cuts, which is the potential's less what the bare slabs gain in DFT. Band edges are those of the unstrained bulk crystals in HSE06, plus any spin–orbit shift from r²SCAN in VASP, lined up by the atoms' potentials in each slab's middle, and followed to the interface along any field there.", "check_against_measurements": {"summary": "The barriers were compared with published measurements on 249 pairs, whatever face was measured and with a pair's two barriers related by its measured gap, and were 0.45 eV off for electrons and 0.53 for holes (root mean square), with the largest misses on wide gaps. Their differences between two substrates under one metal beat predicting none, though for electrons only narrowly without the gaps of over 5 eV, but those between two metals on one substrate didn't: they were 0.44 eV off against 0.38, though 70% of those measured at 0.2 eV or more had the right sign. The works were compared with those of 62 pairs, mostly from liquid drops on ceramics or glass and then raised by 28% (the median by which the solid metals' calculated surface energies exceed their liquids' measured surface tensions), and were 0.76 J/m² too high on average, most of all on nitrides, SiC and diamond, and their differences were worse than predicting none (1.04 against 0.54 J/m²). The dipole is unchecked. Where two metals' barriers were calculated to differ by 0.65 eV or more, the measured difference was typically a third of that, so a ranking of metals is the calculation's, and may not hold in real contacts. The 25 electron barriers that were calculated at 0.6 eV or less, with 1.5 eV or more for holes, were 0.5 eV too low on average. About a fifth of the library was added after this comparison: most of its magnets, ordered alloys and semimetals, every crystal of over 24 atoms, and those with Pr, Nd or a noble gas. Eleven electron barriers with those metals, seven of them Cr's, were then 0.77 eV off, or 0.43 without Cr on BN, which was 2.2 eV too low. Three more were stopped unfinished.", "properties": {"electron barrier": {"bar": "missed, with an error in a change of substrate of 0.63 eV, against a bar of 0.40 and 1.31 for predicting no change", "least_change_taken_as_resolved": "0.65 eV"}, "hole barrier": {"bar": "missed, with an error in a change of substrate of 0.80 eV, against a bar of 0.40 and 1.71 for predicting no change", "least_change_taken_as_resolved": "0.8 eV"}}, "failed": {"a barrier's change between two metals on one substrate": "an error of 0.44 eV, against a bar of 0.40 and 0.38 for predicting no change", "work of separation": "an error in a change of 1.04 J/m², against a bar of 0.45 and 0.54 for predicting no change"}}, "known_limit": "Against measurements of liquid metals on crystals with a gap, this method's works of separation did worse than predicting no change. They are those of ideal, clean faces, and can be many times the measured ones, above all on diamond, SiC and nitrides. Our DFT code often warns that a k-mesh, which is shifted off Γ, lacks the crystal's symmetry. For 107 bulk crystals with that warning, the HSE06 gaps were within 0.1 eV of VASP's. Its effect on the slabs is untested.", "warnings": ["Nothing tests how far the two crystals would react in time, or whether this interface could be grown. Other faces, endings or oxygen contents can give very different values."], "caution": "Some of these results are doubtful; see the notes after them.", "substrate": {"formula": "ZnGa2O4", "space_group": "Fd-3m", "lattice_lengths_A": [8.322, 8.322, 8.322], "face": "(100)", "cells_in_the_ending": 1, "outer_planes_before_relaxing": "GaO₂, Zn at 1.1 Å, Ga₂O₄ at 2.2 Å (the cut goes through a plane of Ga₂O₄, and leaves it partly filled, with GaO₂)", "on_the_relaxed_bare_face": "each element's outermost atom lies at a depth of 0.0 Å for O, 0.4 Å for Ga and 1.1 Å for Zn", "hse06_gap_eV": 4.42, "r2scan_rvv10_gap_without_spin_orbit_coupling_eV": 3.2, "spin_orbit_coupling_included": true, "bare_ionisation_energy_eV": 9.22, "bare_electron_affinity_eV": 4.8}, "film": {"formula": "ZrSiSe", "space_group": "P4/nmm", "lattice_lengths_A": [3.61, 3.61, 8.538], "face": "(001)", "cells_in_the_ending": 1, "outer_planes_before_relaxing": "Se, Zr at 1.0 Å", "on_the_relaxed_bare_face": "each element's outermost atom lies at a depth of 0.0 Å for Se, 1.1 Å for Zr and 3.2 Å for Si", "note": "The lattice lengths are the unstrained crystal's, and the bare levels the strained film's.", "bare_work_function_eV": 5.0}, "fit": "5 cells of ZrSiSe(001) on 2 of ZnGa₂O₄(100), with [2-10] along [001], in 69.3 Å² and 186 atoms; the film is strained by +3.1% and +3.1% in the plane and −3.3% along its normal", "values": {"electron_barrier_eV": 0.23, "hole_barrier_eV": 4.19, "work_of_separation_J_per_m2": 0.98, "shortest_distance_across_A": 2.17, "interface_dipole_eV": -0.03}, "standard_errors": {"electron_barrier_eV": 0.2, "hole_barrier_eV": 0.2, "interface_dipole_eV": 0.2}, "definitions": {"electron_barrier_eV": "The substrate's conduction edge less the Fermi level.", "hole_barrier_eV": "The Fermi level less the substrate's valence edge.", "work_of_separation_J_per_m2": "The energy to part the interface into two relaxed slabs, with the film still strained.", "shortest_distance_across_A": "The shortest distance between an atom of the substrate and one of the film.", "interface_dipole_eV": "How far joining raises the film's levels against the substrate's, from where a common vacuum level puts them.", "standard_errors": "Rough allowances for tied endings, a field in a slab, charge in r²SCAN's bands or a semimetal's gap on the k-mesh. They aren't statistical, and leave out the method's own error."}, "search": ["the learned potential PET-MAD, with D3's dispersion, relaxed 30 placings of 2 pairs of endings, and has a work of separation of 1.06 J/m² for this one", "ZnGa₂O₄ ends, before relaxing and in one cell of its face, in GaO₂, Zn at 1.1 Å, Ga₂O₄ at 2.2 Å (the cut goes through a plane of Ga₂O₄, and leaves it partly filled, with GaO₂)", "ZrSiSe ends, before relaxing and in one cell of its face, in Se, Zr at 1.0 Å"], "other_endings": ["in the same DFT with ZnGa₂O₄ ending in another arrangement of the same planes, which ranks 0.02 J/m² behind: electron barrier 0.28 eV, hole barrier 4.13 eV, dipole −0.08 eV and work of separation 0.98 J/m², with a bare ionisation energy of 9.21 eV for ZnGa₂O₄ and Zr–O nearest across (its joined cell's furthest atom, of O, moved 2.70 Å; less sure, for charge in r²SCAN's own bands, a rearranged joined cell and a rearranged bare slab)", "another pair of endings ties with the first, in this ranking or in the potential's alone, so its values could have come first"], "bonding": "shortest distance across 2.17 Å (Zr–O, the film's atom first); contacts within 1.17 times their covalent radii and 0.7 Å of both atoms' shortest: Zr–O 5.8 per nm² at 2.17–2.36 Å, Se–Ga 4.3 per nm² at 2.47–2.71 Å, Se–Zn 1.4 per nm² at 2.49 Å", "structure": {"cell_A": [[5.885, 5.885, 0.0], [-5.885, 5.885, 0.0], [0.0, 0.0, 48.0]], "symbols": "O O Ga Zn O O Ga Ga O O Zn O O Ga Ga O O Zn O O Ga Ga O O Zn O O Ga Ga O O Zn O O Ga Ga O O Zn O O Ga Ga O O Zn O O Ga Ga O O Zn O O Ga Ga O O Zn Ga O O O O Ga Zn O O Ga Ga O O Zn O O Ga Ga O O Zn O O Ga Ga O O Zn O O Ga Ga O O Zn O O Ga Ga O O Zn O O Ga Ga O O Zn O O Ga Ga O O Zn O O Ga Ga O O Zn Ga O O Se Zr Si Si Zr Se Se Zr Si Si Zr Se Se Zr Si Si Zr Se Se Zr Si Si Zr Se Se Zr Si Si Zr Se Se Zr Si Si Zr Se Se Zr Si Si Zr Se Se Zr Si Si Zr Se Se Zr Si Si Zr Se Se Zr Si Si Zr Se", "substrate_atoms": 126, "positions_from_the_learned_potential_A": [[-1.66, 9.76, 6.62], [1.43, 2.68, 6.6], [-0.04, 3.44, 6.96], [2.92, 3.0, 7.66], [-0.06, 1.24, 8.76], [0.06, 4.54, 8.71], [-1.45, 5.83, 8.91], [-4.46, 5.94, 8.96], [2.9, 4.62, 8.96], [-2.94, 7.19, 8.88], [0.01, 2.87, 9.89], [-4.28, 5.91, 10.89], [-1.61, 5.87, 10.87], [-2.92, 7.37, 10.92], [2.93, 4.42, 10.94], [-1.61, 8.83, 11.01], [1.61, 2.94, 11.02], [5.87, 5.89, 12.0], [2.94, 4.28, 12.91], [-2.94, 7.49, 12.91], [1.47, 2.94, 13.01], [-1.47, 8.83, 13.01], [0.0, 1.61, 13.1], [-0.0, 4.28, 13.1], [-2.94, 5.88, 14.05], [-1.34, 8.83, 15.0], [1.34, 2.94, 15.0], [-0.0, 4.41, 15.09], [0.0, 1.47, 15.09], [-4.55, 5.88, 15.18], [-1.34, 5.88, 15.18], [-2.94, 8.83, 16.13], [-0.0, 1.34, 17.08], [-0.0, 4.55, 17.08], [-1.47, 5.88, 17.17], [-4.41, 5.88, 17.17], [2.94, 4.55, 17.27], [-2.94, 7.22, 17.27], [0.0, 2.94, 18.21], [-4.28, 5.88, 19.16], [-1.61, 5.88, 19.16], [-2.94, 7.36, 19.25], [2.94, 4.41, 19.25], [-1.61, 8.83, 19.35], [1.61, 2.94, 19.35], [0.0, 0.05, 20.25], [2.94, 4.22, 21.24], [-2.93, 7.48, 21.26], [1.44, 2.87, 21.32], [-1.48, 8.8, 21.28], [-0.06, 1.57, 21.51], [0.04, 4.27, 21.39], [-2.77, 5.88, 22.37], [-1.35, 8.84, 23.47], [1.31, 2.91, 23.32], [0.12, 4.5, 23.34], [-0.1, 1.49, 23.61], [-4.59, 5.82, 23.36], [-1.1, 5.93, 23.4], [2.85, 3.01, 24.52], [2.76, 5.95, 24.89], [1.84, 4.44, 25.49], [0.32, 1.02, 25.47], [-1.66, 3.88, 6.62], [1.43, 8.56, 6.6], [-0.04, 9.32, 6.96], [-2.96, 3.0, 7.66], [-0.06, 7.12, 8.76], [0.06, 10.43, 8.71], [4.43, 5.83, 8.91], [1.42, 5.94, 8.96], [-2.99, 4.62, 8.96], [2.95, 7.19, 8.88], [0.01, 8.76, 9.89], [1.61, 5.91, 10.89], [4.27, 5.87, 10.87], [2.96, 7.37, 10.92], [-2.96, 4.42, 10.94], [-1.61, 2.95, 11.01], [1.61, 8.82, 11.02], [-0.01, 5.89, 12.0], [-2.94, 4.28, 12.91], [2.94, 7.49, 12.91], [1.47, 8.83, 13.01], [-1.47, 2.94, 13.01], [-0.0, 7.49, 13.1], [-0.0, 10.16, 13.1], [2.94, 5.88, 14.05], [-1.34, 2.94, 15.0], [1.34, 8.83, 15.0], [-0.0, 10.3, 15.09], [0.0, 7.36, 15.09], [1.34, 5.88, 15.18], [4.55, 5.88, 15.18], [2.94, 8.83, 16.13], [0.0, 7.22, 17.08], [-0.0, 10.43, 17.08], [4.41, 5.88, 17.17], [1.47, 5.88, 17.17], [-2.94, 4.55, 17.27], [2.94, 7.22, 17.27], [0.0, 8.83, 18.21], [1.61, 5.88, 19.16], [4.28, 5.88, 19.16], [2.94, 7.36, 19.25], [-2.94, 4.41, 19.25], [-1.61, 2.94, 19.35], [1.61, 8.83, 19.35], [0.0, 5.9, 20.26], [-2.93, 4.28, 21.26], [2.94, 7.56, 21.24], [1.47, 8.88, 21.32], [-1.44, 2.96, 21.33], [0.02, 7.55, 21.41], [-0.07, 10.18, 21.4], [3.01, 5.89, 22.12], [-1.28, 3.03, 23.4], [1.26, 8.93, 23.4], [-0.12, 10.35, 23.29], [0.07, 7.38, 23.37], [1.48, 5.99, 23.42], [4.39, 5.85, 23.61], [-2.84, 3.32, 24.56], [-4.08, 5.89, 25.18], [-2.49, 5.09, 25.46], [2.73, 7.63, 25.6], [2.63, 7.81, 41.4], [-0.9, 3.11, 40.34], [-2.67, 3.69, 38.21], [4.39, 7.22, 38.21], [2.63, 7.81, 36.08], [-0.9, 3.1, 35.11], [2.63, 7.81, 33.06], [-0.9, 3.1, 32.09], [-2.67, 3.69, 29.95], [4.4, 7.23, 29.97], [2.65, 7.78, 27.74], [-0.84, 3.17, 26.86], [0.28, 0.75, 41.4], [-3.26, 7.81, 40.34], [0.86, 2.52, 38.21], [-3.84, 6.05, 38.21], [0.28, 0.75, 36.08], [-3.25, 7.81, 35.11], [0.28, 0.75, 33.06], [-3.25, 7.81, 32.09], [0.88, 2.55, 29.96], [-3.84, 6.05, 29.94], [0.27, 0.87, 27.8], [-3.12, 7.84, 26.81], [1.45, 4.28, 41.4], [3.81, 5.46, 40.34], [2.04, 6.05, 38.21], [3.22, 3.69, 38.21], [1.45, 4.28, 36.08], [3.81, 5.46, 35.11], [1.46, 4.28, 33.06], [3.81, 5.46, 32.09], [2.04, 6.05, 29.95], [3.19, 3.69, 29.98], [1.47, 4.35, 27.71], [3.99, 5.38, 27.02], [-0.9, 8.99, 41.4], [1.45, 10.17, 40.34], [-0.31, 10.75, 38.21], [0.86, 8.4, 38.21], [-0.9, 8.99, 36.08], [1.45, 10.16, 35.11], [-0.9, 8.99, 33.06], [1.46, 10.16, 32.09], [-0.3, 10.77, 29.99], [0.88, 8.38, 29.99], [-0.91, 8.92, 27.95], [1.24, 10.09, 26.96], [-2.08, 5.46, 41.4], [0.28, 6.64, 40.34], [-1.49, 7.22, 38.21], [-0.31, 4.87, 38.21], [-2.08, 5.46, 36.08], [0.28, 6.63, 35.11], [-2.08, 5.45, 33.06], [0.28, 6.63, 32.09], [-1.5, 7.18, 29.99], [-0.32, 4.88, 29.95], [-2.08, 5.39, 27.73], [0.16, 6.68, 26.75]], "relaxed_positions_A": [[-1.66, 9.76, 6.62], [1.43, 2.68, 6.6], [-0.04, 3.44, 6.96], [2.92, 3.0, 7.66], [-0.06, 1.24, 8.76], [0.06, 4.54, 8.71], [-1.45, 5.83, 8.91], [-4.46, 5.94, 8.96], [2.9, 4.62, 8.96], [-2.94, 7.19, 8.88], [0.01, 2.87, 9.89], [-4.28, 5.91, 10.89], [-1.61, 5.87, 10.87], [-2.92, 7.37, 10.92], [2.93, 4.42, 10.94], [-1.61, 8.83, 11.01], [1.61, 2.94, 11.02], [5.87, 5.89, 12.0], [2.94, 4.28, 12.91], [-2.94, 7.49, 12.91], [1.47, 2.94, 13.01], [-1.47, 8.83, 13.01], [0.0, 1.61, 13.1], [0.0, 4.28, 13.1], [-2.94, 5.88, 14.05], [-1.34, 8.83, 15.0], [1.34, 2.94, 15.0], [0.0, 4.41, 15.09], [0.0, 1.47, 15.09], [-4.55, 5.88, 15.18], [-1.34, 5.88, 15.18], [-2.94, 8.83, 16.13], [0.0, 1.34, 17.08], [0.0, 4.55, 17.08], [-1.47, 5.88, 17.17], [-4.41, 5.88, 17.17], [2.94, 4.55, 17.27], [-2.94, 7.22, 17.27], [0.0, 2.94, 18.21], [-4.28, 5.88, 19.16], [-1.61, 5.88, 19.16], [-2.94, 7.36, 19.25], [2.94, 4.41, 19.25], [-1.61, 8.83, 19.35], [1.61, 2.94, 19.35], [0.0, 0.05, 20.28], [2.95, 4.22, 21.22], [-2.93, 7.46, 21.24], [1.44, 2.86, 21.34], [-1.48, 8.79, 21.31], [-0.06, 1.58, 21.48], [0.06, 4.26, 21.43], [-2.76, 5.87, 22.41], [-1.36, 8.84, 23.44], [1.34, 2.85, 23.29], [0.2, 4.49, 23.47], [-0.1, 1.47, 23.62], [-4.58, 5.82, 23.36], [-1.07, 5.91, 23.38], [2.84, 3.02, 24.54], [2.71, 5.95, 24.89], [1.65, 4.44, 25.35], [0.28, 1.0, 25.46], [-1.66, 3.88, 6.62], [1.43, 8.56, 6.6], [-0.04, 9.32, 6.96], [-2.96, 3.0, 7.66], [-0.06, 7.12, 8.76], [0.06, 10.43, 8.71], [4.43, 5.83, 8.91], [1.42, 5.94, 8.96], [-2.99, 4.62, 8.96], [2.95, 7.19, 8.88], [0.01, 8.76, 9.89], [1.61, 5.91, 10.89], [4.27, 5.87, 10.87], [2.96, 7.37, 10.92], [-2.96, 4.42, 10.94], [-1.61, 2.95, 11.01], [1.61, 8.82, 11.02], [-0.01, 5.89, 12.0], [-2.94, 4.28, 12.91], [2.94, 7.49, 12.91], [1.47, 8.83, 13.01], [-1.47, 2.94, 13.01], [0.0, 7.49, 13.1], [0.0, 10.16, 13.1], [2.94, 5.88, 14.05], [-1.34, 2.94, 15.0], [1.34, 8.83, 15.0], [0.0, 10.3, 15.09], [0.0, 7.36, 15.09], [1.34, 5.88, 15.18], [4.55, 5.88, 15.18], [2.94, 8.83, 16.13], [0.0, 7.22, 17.08], [0.0, 10.43, 17.08], [4.41, 5.88, 17.17], [1.47, 5.88, 17.17], [-2.94, 4.55, 17.27], [2.94, 7.22, 17.27], [0.0, 8.83, 18.21], [1.61, 5.88, 19.16], [4.28, 5.88, 19.16], [2.94, 7.36, 19.25], [-2.94, 4.41, 19.25], [-1.61, 2.94, 19.35], [1.61, 8.83, 19.35], [0.0, 5.88, 20.31], [-2.92, 4.29, 21.25], [2.96, 7.56, 21.22], [1.48, 8.88, 21.34], [-1.43, 2.98, 21.36], [0.02, 7.55, 21.4], [-0.06, 10.17, 21.38], [3.05, 5.9, 22.11], [-1.26, 3.02, 23.39], [1.27, 8.93, 23.36], [-0.11, 10.35, 23.28], [0.08, 7.37, 23.37], [1.51, 6.02, 23.36], [4.42, 5.85, 23.58], [-2.78, 3.33, 24.6], [-4.1, 5.89, 25.19], [-2.5, 5.11, 25.45], [2.66, 7.64, 25.57], [2.57, 7.82, 41.38], [-0.96, 3.11, 40.31], [-2.73, 3.69, 38.18], [4.33, 7.23, 38.18], [2.57, 7.81, 36.05], [-0.96, 3.1, 35.08], [2.57, 7.81, 33.04], [-0.96, 3.1, 32.07], [-2.73, 3.7, 29.92], [4.34, 7.23, 29.93], [2.58, 7.79, 27.73], [-0.91, 3.15, 26.84], [0.21, 0.75, 41.38], [-3.32, 7.82, 40.31], [0.8, 2.52, 38.18], [-3.91, 6.05, 38.18], [0.21, 0.75, 36.05], [-3.32, 7.81, 35.08], [0.22, 0.75, 33.04], [-3.32, 7.81, 32.07], [0.81, 2.55, 29.92], [-3.9, 6.05, 29.9], [0.19, 0.85, 27.76], [-3.18, 7.86, 26.8], [1.39, 4.28, 41.38], [3.74, 5.46, 40.31], [1.98, 6.05, 38.18], [3.15, 3.69, 38.18], [1.39, 4.28, 36.05], [3.75, 5.46, 35.08], [1.39, 4.28, 33.04], [3.75, 5.46, 32.07], [1.98, 6.05, 29.91], [3.13, 3.69, 29.95], [1.39, 4.34, 27.7], [3.88, 5.36, 26.97], [-0.96, 8.99, 41.38], [1.39, 10.17, 40.31], [-0.38, 10.76, 38.18], [0.8, 8.4, 38.18], [-0.96, 8.99, 36.05], [1.39, 10.16, 35.08], [-0.96, 8.99, 33.04], [1.39, 10.17, 32.07], [-0.37, 10.78, 29.96], [0.83, 8.38, 29.96], [-0.96, 8.92, 27.93], [1.18, 10.07, 26.91], [-2.14, 5.46, 41.38], [0.21, 6.64, 40.31], [-1.55, 7.22, 38.18], [-0.38, 4.87, 38.18], [-2.14, 5.46, 36.05], [0.21, 6.63, 35.08], [-2.14, 5.46, 33.04], [0.22, 6.63, 32.07], [-1.55, 7.18, 29.96], [-0.37, 4.87, 29.91], [-2.13, 5.4, 27.71], [0.11, 6.7, 26.72]], "largest_force_eV_per_A": 0.055}, "notes_on_the_results": {"warnings": ["ZnGa₂O₄'s bare levels, and so the dipole, are those of its partly filled plane, and may be far from a real surface's. So may the line-up, where the crystals hardly bond.", "The Fermi level has reached r²SCAN's own conduction band, whose carriers hold it back, so the barriers are less sure. The edges are read just behind the relaxed atoms.", "ZrSiSe has few states at its Fermi level, which its faces, strain or doping can therefore move, and it's calculated without spin–orbit coupling.", "The joined cell has rearranged, moving an atom of O in ZnGa₂O₄ by 2.7 Å, and another search could end elsewhere.", "Alone, the slab of ZnGa₂O₄ has rearranged, moving an atom of O by 2.9 Å, much as in the joined cell. Its bare levels are that slab's, and the work is measured against it."]}, "run_times": ["structure search with the learned potential PET-MAD and D3 (186 atoms): 783 s on 16 vCPUs (AMD EPYC).", "r²SCAN+rVV10 potentials and edges of a bulk crystal in our DFT code (14 atoms): 4 s on 16 vCPUs (AMD EPYC).", "HSE06 band edges of a bulk crystal in our DFT code (14 atoms): 18 s on 16 vCPUs (Intel Xeon).", "r²SCAN+rVV10 relaxation of a slab in our DFT code, 5 runs (60 to 186 atoms): 32 to 372 s each on 16 vCPUs (AMD EPYC, Intel Xeon).", "r²SCAN+rVV10 single point of a slab in our DFT code, 4 runs (126 to 186 atoms): 138 to 889 s each on 60 vCPUs (AMD EPYC, Intel Xeon).", "r²SCAN+rVV10 single point of a slab in our DFT code (60 atoms): 91 s on 16 vCPUs (AMD EPYC)."]}